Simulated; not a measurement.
{"what": "One Ar atom of 15 eV hits a monolayer of WS₂, along the normal, as an ion from a plasma would", "aimed_at": "a point 0.1 Å from the highest W atom", "series": "Other records change one of the energy, the projectile, the angle, the aim and the surface.", "method": "Born–Oppenheimer dynamics on r²SCAN forces from plane-wave PAW DFT in VASP, at a cutoff of 400 eV, with the PAW files S_GW, W_sv_GW and Ar_GW, the Γ point, Gaussian smearing of 0.08 eV and no dipole correction. Our script moved the atoms by velocity Verlet, with a varying time step. The slab was relaxed in r²SCAN, to forces of 0.01 eV/Å, and starts at rest, with no thermal or zero-point motion. The Ar arrives as a neutral atom with 15 eV far from the surface, and stands for an ion that has been neutralised on its way in. Atoms over 7.1 Å to the side of the first contact have a weak friction, which takes up what would have spread sideways, unless the projectile has touched them or they're off their sites. Spin-polarised states are tried as atoms come loose. They're also tried every 70 steps while a bond is broken. If a trial's state is lower, and the atom or group that gains the moment is loose, that gets the difference back as motion, having been pulled back by too high a state. Otherwise the difference is lost. Whatever comes clear of the slab is taken out of the cell, and its energy is corrected for the rest of its way by calculating it and the slab apart. The run ends 60 fs after the last atom had 1 eV or was on its way out, or at a limit of time or steps. It goes on for up to 510 fs after the hardest collision while a halogen, or a projectile heavier than He, is driven in and most of the energy is potential, since it may then rebound. If a bond has changed, or the slab has gained or lost an atom, it's then relaxed with its back held, which is a sudden quench.", "surface": "The sheet has the bulk crystal's lattice, and hangs free. For this impact it was repeated sideways, to 2.25 times the area. The cell is W₃₆S₇₂, over 313 Å², and 3.1 Å thick.", "known_errors": "This is one trajectory, and no yield or mean. The first collision changes smoothly with the aim and the energy, but what leaves and what damage stays can change wholly with a shift of a few tenths of an Å, as a real surface's vibrations would bring. The surface is undamaged, where one under a plasma is soon disordered. The electrons stay in their ground state, so an ion's neutralisation energy and any heating of the electrons are left out. Along the part of its path that lies no more than 1 Å outside the slab, Lindhard and Scharff's formula puts the projectile's loss to them at 0.1 eV (under 1% of its energy), which is only a rough guide for so slow an atom, and ignores the slab's gap, which should lessen it. The usual cells' sizes and frictions were tested with the learned potential NEP89 and a ZBL repulsion, on 780 impacts of Ar at 25 to 75 eV on 13 surfaces, against cells of about 800 to 1,500 atoms, which for the amorphous ones were wider but no deeper. The projectile's fate was the same in 97%, and the energy that it kept differed by a mean 0.4% of the impact's. Where either cell lost an atom off its top, both lost as many in about 70%. The counts of broken bonds differed by 28% of their mean. The sheet has no substrate, which would stiffen it, and could catch or send back what passes through. This sort of impact hasn't been checked against measurements.", "depths": "Depths count down from the host's top, which is the highest atom of its own elements in the slab at rest, outside any loose molecule, and are negative above that. Bonds are judged by distance.", "first_atoms_near_the_line_of_flight_in_r²SCAN": [{"atom": "S", "depth_Å": 0.0, "off_the_line_by_Å": 1.77, "bonded_to": "3 W", "its_shortest_bond_Å": 2.41, "Bader_charge_e": -0.7}, {"atom": "S", "depth_Å": 0.0, "off_the_line_by_Å": 1.8, "bonded_to": "3 W", "its_shortest_bond_Å": 2.41, "Bader_charge_e": -0.7}, {"atom": "S", "depth_Å": 0.0, "off_the_line_by_Å": 1.93, "bonded_to": "3 W", "its_shortest_bond_Å": 2.41, "Bader_charge_e": -0.7}, {"atom": "W", "depth_Å": 1.56, "off_the_line_by_Å": 0.1, "bonded_to": "6 S", "its_shortest_bond_Å": 2.41, "Bader_charge_e": 1.41}], "outcome_in_r²SCAN": "The Ar is reflected, and keeps 5.40 eV (36.0% of its energy). Nothing else leaves within 525 fs. No bond is left broken or new.", "the_trajectory_in_r²SCAN": {"fs": 525, "steps": 149, "the_projectile's_greatest_depth_Å": -0.68, "its_closest_approaches_Å": {"S": 2.16, "W": 2.29}, "what_came_clear": [{"what": "Ar", "through": "the top", "clear_after_fs": 122, "kinetic_energy_far_away_eV": 5.4, "degrees_from_the_normal": 0, "turned_by_degrees": 180, "cost_of_the_rest_of_its_way_when_taken_out_eV": 0.02}], "greatest_kinetic_energy_of_one_of_the_slab's_atoms_eV": {"S": {"in_the_trajectory": 2.22, "from_a_head-on_collision_of_two_free_atoms": 14.82}, "W": {"in_the_trajectory": 1.56, "from_a_head-on_collision_of_two_free_atoms": 8.8}}, "where_the_energy_is_at_the_end_eV": {"the_motion_of_all_that_left": 5.4, "the_motion_of_all_that_stayed": 6.32, "potential_energy": 2.14, "taken_up_by_friction": 1.26, "lost_by_the_total's_error": -0.12}, "some_steps": {"columns": ["fs", "the projectile's depth, Å", "its kinetic energy, eV", "its nearest atom, Å", "the slab's kinetic energy, eV", "the potential energy, eV"], "rows": [[1.3, -3.29, 15.02, "S 3.73", 0.0, -0.02], [8.9, -2.64, 14.86, "S 3.18", 0.0, 0.15], [16.7, -1.99, 13.71, "S 2.67", 0.02, 1.28], [25.2, -1.35, 9.26, "S 2.28", 0.31, 5.45], [31.6, -0.98, 4.33, "S 2.16", 1.36, 9.35], [50.4, -0.7, 0.18, "W 2.33", 3.06, 11.8], [74.4, -1.31, 2.72, "S 2.75", 3.5, 8.8], [90.5, -1.98, 4.44, "S 2.87", 2.53, 8.07], [103.9, -2.63, 5.27, "S 3.22", 4.9, 4.87], [116.7, -3.28, 5.42, "S 3.86", 7.23, 2.36], [160.5, null, null, null, 5.41, 4.3], [499.6, null, null, null, 2.96, 5.71]]}}, "the_hardest_collision": {"about": "The step with the greatest force on the projectile, before anything had left. Its potential energy counts from the slab at rest and the projectile far away, and is a single point in each method on r²SCAN's structures.", "fs": 31.6, "depth_Å": -0.98, "nearest_atom": "S", "distance_Å": 2.16, "r²SCAN_force_eV_per_Å": 15.2, "the_projectile's_kinetic_energy_eV": 4.33, "potential_energy_eV": {"r²SCAN": 9.35, "r²SCAN+rVV10": 9.17, "PBEsol": 8.43, "RPBE": 9.71, "HSE06": 9.25}, "the_methods'_spread": "1.28 eV, which is 9% of the impact's energy"}, "starting_structure": {"about": "36 atoms at and beneath the first contact, relaxed in r²SCAN. All places are in Cartesian Å, with x and y from the aim, and z from the host's top. The line of flight crosses x = y = 0 at z = -1.56.", "cell": [[-9.512, 16.475, 0.0], [-9.512, -16.475, 0.0], [0.0, 0.0, 17.1]], "r²SCAN_gap_on_these_k-points_eV": 2.03, "atoms": ["S 1.49 -0.95 0.00", "S -0.09 1.80 0.00", "S -1.68 -0.95 0.00", "S 3.08 1.80 0.00", "S -0.09 -3.69 0.00", "S -3.26 1.80 0.00", "S 4.66 -0.95 0.00", "S 1.49 4.54 0.00", "S 3.08 -3.69 0.00", "S -1.68 4.54 0.00", "S -3.26 -3.69 0.00", "S -4.85 -0.95 0.00", "W -0.09 -0.03 -1.56", "W 3.08 -0.03 -1.56", "W 1.49 2.71 -1.56", "W 1.49 -2.78 -1.56", "W -1.68 2.71 -1.56", "W -1.68 -2.78 -1.56", "W -3.26 -0.03 -1.56", "W 4.66 2.71 -1.56", "W 4.66 -2.78 -1.56", "W -0.09 5.46 -1.56", "W -0.09 -5.53 -1.56", "W -4.85 2.71 -1.56", "S 1.49 -0.95 -3.13", "S -0.09 1.80 -3.13", "S -1.68 -0.95 -3.13", "S 3.08 1.80 -3.13", "S -0.09 -3.70 -3.13", "S -3.26 1.80 -3.13", "S 4.66 -0.95 -3.13", "S 1.49 4.54 -3.13", "S 3.08 -3.70 -3.13", "S -1.68 4.54 -3.13", "S -3.26 -3.70 -3.13", "S -4.85 -0.95 -3.13"]}, "run_times": ["r²SCAN relaxation in VASP (108 atoms): 1,420 s on 32 vCPUs (Intel Xeon).", "single points of a free atom or molecule in VASP, in several spin states (r²SCAN) (1 atoms): 32 s on 16 vCPUs (AMD EPYC).", "a leg of a r²SCAN trajectory in VASP, 3 runs (109 atoms): 4,355 to 7,388 s each on 32 vCPUs (AMD EPYC, Intel Xeon).", "single points in VASP (r²SCAN, r²SCAN+rVV10, PBEsol, RPBE), 2 runs (108 to 109 atoms): 397 to 535 s each on 32 vCPUs (AMD EPYC, Intel Xeon).", "single points of a free atom or molecule in VASP, in several spin states (r²SCAN, r²SCAN+rVV10, PBEsol, RPBE) (1 atoms): 54 s on 16 vCPUs (AMD EPYC).", "r²SCAN single point in VASP, with Bader's charges by critic2 (108 atoms): 315 s on 32 vCPUs (AMD EPYC).", "single points in VASP (r²SCAN, HSE06), 2 runs (108 to 109 atoms): 3,819 to 4,164 s each on 32 vCPUs (AMD EPYC).", "single points of a free atom or molecule in VASP, in several spin states (r²SCAN, HSE06) (1 atoms): 52 s on 16 vCPUs (AMD EPYC)."]}